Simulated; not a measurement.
{"property": "how strain changes a point defect's energies", "host": "β-Si3N4", "formula": "Si3N4", "defect": "an interstitial H paired with an interstitial H", "symbol": "H_i–H_i", "method": "Plane-wave PAW DFT, in a supercell of 168 sites with one k-point away from Γ, Gaussian smearing of 0.01 eV and no symmetry, at 0 K and without vibrations, dispersion or spin–orbit coupling. Each charge starts from its own lowest site, structure and spin, which a search of many sites, rebonded shapes and random moves had found in r²SCAN and HSE06, without strain and with an older build. HSE06 relaxed the atoms to 0.005 eV/Å without strain, and to 0.01 at each strain of the series. DD-r²SCAN and r²SCAN each moved the atoms again, without strain. Each method has its own lattice and elastic constants, and its cutoff's middle is 510 eV in HSE06, 570 eV in DD-r²SCAN and 570 eV in r²SCAN. DD-r²SCAN is a dielectric-dependent global hybrid on r²SCAN, whose 24.8% of exact exchange is the inverse of r²SCAN's optical permittivity. Each relaxed cell was searched for lower electronic states. A strained one starts from the unstrained structure and magnetic order, so another form may come lower under strain. Dipoles come from the stress less the perfect supercell's, averaged over the defect's own symmetry. Charged formation energies have Kumagai and Oba's correction, with r²SCAN's static permittivity and its slope in the strain. Their dipoles take the band edge's own slope, in place of the program's estimated offset.", "known_error": "Against measurements, and as a share of their mean size, HSE06 missed the volumes of 12 dopants in Si, Ge, GaAs and diamond by 20% on average, the pressure shifts of 16 levels in Si, Ge, GaAs and InP by 19%, and the traceless dipoles of 6 defects in Si and diamond by 26%, with every clear sign right. Most of those levels' shifts are largely the band's own. No other host was checked, and so no oxide or nitride.", "definitions": "Strain and stress are positive in tension. The conventional cell's a lies along x and its b in the plane of x and y, and tensors are listed as xx, yy, zz, yz, xz and xy. The elastic dipole is minus the formation energy's slope in the strain, with the atoms' chemical potentials fixed. The relaxation volume is that energy's slope in the pressure, where 1 Å³ is 6.24 meV/GPa. It's the crystal's change of volume at a fixed number of sites. An atom's listed neighbours are only its nearest, and may leave out bonds that are over about a tenth longer. A charged defect's values depend on where its electrons go, and have the Fermi level tied to the valence band's top unless they name the conduction band. Where a strain splits either edge, dipoles and slopes take its mean, while the series takes the highest valence state and the lowest conduction one. Under biaxial strain the crystal is a film on the named plane with a free face, and under uniaxial stress a bar along the named direction with free sides, both by linear elasticity. Slopes are for the printed orientation under each equivalent plane or direction. The series takes at each sign the one that lowers the energy most, as if the defect could turn. Each charge is oriented and turned by itself, so the difference of two charges' printed slopes needn't be a level's. The values hold only for the printed form and its copies under the host's symmetry. Any form on an unlike site or along an unlike bond wasn't strained, though it can lie close in energy and have slopes of the other sign.", "notes": ["At the charge +2: In the search this pair lay above its separated parts at every Fermi level, so it isn't bound, and would last only while they can't move.", "At the charge -2: In the search this pair lay above its separated parts at every Fermi level, so it isn't bound, and would last only while they can't move."], "host_crystal": {"space_group": "P6_3/m", "a_b_c_Å": {"HSE06": [7.598, 7.598, 2.903], "DD-r²SCAN": [7.566, 7.566, 2.892], "r²SCAN": [7.605, 7.605, 2.906]}, "volume_per_atom_Å3": {"HSE06": 10.36, "DD-r²SCAN": 10.24, "r²SCAN": 10.4}, "bulk_modulus_GPa": {"HSE06": 257, "DD-r²SCAN": 269, "r²SCAN": 254}, "elastic_constants_in_HSE06_GPa": {"C11": 439, "C12": 199, "C13": 116, "C33": 571, "C44": 109, "C66": 120}, "band_gap_eV": {"HSE06": 5.78, "DD-r²SCAN": 7.01, "r²SCAN": 4.99}, "gap_under_pressure_meV_per_GPa": {"HSE06": 13.8, "DD-r²SCAN": 14.1, "r²SCAN": 14.4}, "dipole_to_add_per_unit_charge_for_the_conduction_band_in_HSE06_eV": [-4.3, -4.3, 21.1, 0.0, 0.0, 0.0]}, "states": [{"charge": 2, "net_spin_μB": 0, "structure_in_HSE06": {"point_group_within_0.1_Å": "3", "in_words": "One H lies between the sites, with 1 N at 1.03 Å. One H lies between the sites, with 1 N at 1.10 Å.", "nearest_atoms_Å": ["H 0.00 0.00 1.47", "H 0.00 0.00 -1.47", "N 0.00 0.00 -2.50", "N 0.00 0.00 0.37"]}, "Bader_charges_and_volumes_in_HSE06": "H +0.40 e and 1.9 Å³; H +0.48 e and 1.5 Å³; the perfect host's N -2.39 e and 15.7 Å³; the perfect host's Si +3.19 e and 3.2 Å³", "elastic_dipole_eV": {"HSE06": [9.0, 9.0, 4.0, 0.0, 0.0, 0.0], "DD-r²SCAN": [9.2, 9.2, 4.1, 0.0, 0.0, 0.0], "r²SCAN": [9.0, 9.0, 4.0, 0.0, 0.0, 0.0]}, "relaxation_volume_Å3": {"HSE06": 4.7, "DD-r²SCAN": 4.5, "r²SCAN": 4.7}, "relaxation_volume_with_the_Fermi_level_at_the_conduction_band_Å3": {"HSE06": 9.1, "DD-r²SCAN": 9.1, "r²SCAN": 9.3}, "slopes_of_the_formation_energy": {"meV_per_%_of_biaxial_strain": {"(0 0 1)": {"HSE06": -164, "DD-r²SCAN": -167, "r²SCAN": -163}}, "meV_per_%_of_strain_under_uniaxial_stress": {"[1 0 0], [1 1 0], [0 1 0]": {"HSE06": -47, "DD-r²SCAN": -48, "r²SCAN": -47}}}}, {"charge": 0, "net_spin_μB": 0, "structure_in_HSE06": {"point_group_within_0.1_Å": "-6", "in_words": "One H lies between the sites, with 1 H at 0.73 Å, 6 N at 2.50 to 2.62 Å, 3 Si at 2.71 Å, 3 Si at 2.91 Å and 3 N at 3.00 Å. One H lies between the sites, with 1 H at 0.73 Å, 6 N at 2.50 to 2.62 Å, 3 Si at 2.71 Å, 3 Si at 2.90 to 2.91 Å and 3 N at 3.00 Å.", "nearest_atoms_Å": ["H 0.00 0.00 0.37", "H 0.00 0.00 -0.37", "N -2.47 0.20 0.00", "N 1.41 2.04 0.00", "N 1.06 -2.24 0.00", "N 2.38 -0.20 1.45", "N -1.02 2.16 1.45", "N 2.38 -0.20 -1.44", "N -1.02 2.16 -1.44", "N -1.36 -1.96 -1.44", "N -1.36 -1.96 1.45", "Si 2.42 -1.16 0.00", "Si -0.21 2.68 0.00", "Si -2.22 -1.52 0.00", "Si -2.44 1.16 1.45", "Si 2.22 1.54 1.45", "Si 0.22 -2.69 1.45", "Si -2.44 1.16 -1.45", "Si 2.22 1.54 -1.45", "Si 0.22 -2.69 -1.45"]}, "Bader_charges_and_volumes_in_HSE06": "H -0.01 e and 5.0 Å³; H -0.01 e and 5.0 Å³", "elastic_dipole_eV": {"HSE06": [2.8, 2.8, -0.7, 0.0, 0.0, 0.0], "DD-r²SCAN": [3.0, 3.0, -0.8, 0.0, 0.0, 0.0], "r²SCAN": [3.0, 3.0, -0.8, 0.0, 0.0, 0.0]}, "relaxation_volume_Å3": {"HSE06": 1.1, "DD-r²SCAN": 1.1, "r²SCAN": 1.2}, "slopes_of_the_formation_energy": {"meV_per_%_of_biaxial_strain": {"(0 0 1)": {"HSE06": -59, "DD-r²SCAN": -64, "r²SCAN": -63}}, "meV_per_%_of_strain_under_uniaxial_stress": {"[1 0 0], [1 1 0], [0 1 0]": {"HSE06": -17, "DD-r²SCAN": -18, "r²SCAN": -18}}}}, {"charge": -2, "net_spin_μB": 0, "structure_in_HSE06": {"point_group_within_0.1_Å": "m", "in_words": "One H lies between the sites, with 2 Si at 1.61 Å. One H lies between the sites, with 2 Si at 1.59 to 1.60 Å.", "nearest_atoms_Å": ["H -0.01 -1.19 0.00", "H 0.02 1.19 0.00", "Si 0.83 0.74 -1.30", "Si 0.83 0.74 1.29", "Si -0.82 -1.69 -1.30", "Si -0.82 -1.69 1.30"]}, "Bader_charges_and_volumes_in_HSE06": "H -0.79 e and 4.7 Å³; H -0.79 e and 4.6 Å³", "elastic_dipole_eV": {"HSE06": [13.2, 18.4, 6.0, 0.0, 0.0, -0.1], "DD-r²SCAN": [13.8, 19.3, 5.9, 0.0, 0.0, -0.1], "r²SCAN": [13.8, 19.1, 5.9, 0.0, 0.0, -0.2]}, "relaxation_volume_Å3": {"HSE06": 8.0, "DD-r²SCAN": 7.9, "r²SCAN": 8.3}, "relaxation_volume_with_the_Fermi_level_at_the_conduction_band_Å3": {"HSE06": 3.6, "DD-r²SCAN": 3.4, "r²SCAN": 3.7}, "slopes_of_the_formation_energy": {"meV_per_%_of_biaxial_strain": {"(0 0 1)": {"HSE06": -292, "DD-r²SCAN": -308, "r²SCAN": -306}}, "meV_per_%_of_strain_under_uniaxial_stress": {"[1 0 0]": {"HSE06": -47, "DD-r²SCAN": -49, "r²SCAN": -51}, "[1 1 0]": {"HSE06": -101, "DD-r²SCAN": -106, "r²SCAN": -105}, "[0 1 0]": {"HSE06": -105, "DD-r²SCAN": -110, "r²SCAN": -109}}}}], "levels": [{"transition": "(+2/0)", "above_the_valence_band_eV": {"HSE06": 1.39, "DD-r²SCAN": 1.82, "r²SCAN": 0.67}, "growth_of_its_distance_from_the_valence_band_meV_per_GPa": {"HSE06": -11, "DD-r²SCAN": -11, "r²SCAN": -11}, "growth_of_its_distance_from_the_conduction_band_meV_per_GPa": {"HSE06": 25, "DD-r²SCAN": 25, "r²SCAN": 25}}, {"transition": "(0/-2)", "above_the_valence_band_eV": {"HSE06": 5.04, "DD-r²SCAN": 5.75, "r²SCAN": 4.45}, "growth_of_its_distance_from_the_valence_band_meV_per_GPa": {"HSE06": 21, "DD-r²SCAN": 21, "r²SCAN": 22}, "growth_of_its_distance_from_the_conduction_band_meV_per_GPa": {"HSE06": -8, "DD-r²SCAN": -7, "r²SCAN": -8}}], "agreement_of_the_methods": "Each of the defect's volumes and slopes has 3 methods. Of the 17 that aren't close to zero, they agree on every sign, and their range is a median 5% of the largest size. They agree on the order of the charges' volumes.", "series_in_HSE06": {"hydrostatic_pressure": {"volume_change_%": [-1.5, 0.0, 1.5], "pressure_GPa": [3.96, 0.0, -3.74], "band_gap_eV": [5.837, 5.784, 5.731], "charge_+2": {"change_in_formation_energy_meV": [111, 0, -113], "the_same_at_the_conduction_band_meV": [218, 0, -218], "mean_distance_from_H_to_its_1_nearest_N_Å": [1.066, 1.061, 1.058]}, "charge_0": {"change_in_formation_energy_meV": [27, 0, -26], "mean_distance_from_H_to_its_1_nearest_H_Å": [0.735, 0.735, 0.735]}, "charge_-2": {"change_in_formation_energy_meV": [191, 0, -193], "mean_distance_from_H_to_its_2_nearest_Si_Å": [1.6, 1.603, 1.605]}, "(+2/0)_above_the_valence_band_eV": [1.343, 1.385, 1.429], "(0/-2)_above_the_valence_band_eV": [5.118, 4.953]}, "biaxial_strain_on_(0 0 1)": {"strain_%": [-2.0, -1.0, 0.0, 1.0, 2.0], "stress_GPa": [-12.24, -6.02, 0.0, 5.8, 11.34], "volume_change_per_unit_strain": 1.59, "band_gap_eV": [5.433, 5.61, 5.784, 5.918, 5.763], "rise_of_the_valence_top_beyond_its_mean_slope_meV": [2, 1, 0, 1, 4], "charge_+2": {"change_in_formation_energy_meV": [303, 159, 0, -173, -356], "the_same_at_the_conduction_band_meV": [-399, -189, 0, 95, -397], "mean_distance_from_H_to_its_1_nearest_N_Å": [1.063, 1.062, 1.061, 1.06, 1.059]}, "charge_0": {"change_in_formation_energy_meV": [125, 61, 0, -58, -112], "mean_distance_from_H_to_its_1_nearest_H_Å": [0.734, 0.734, 0.735, 0.736, 0.736]}, "charge_-2": {"change_in_formation_energy_meV": [536, 281, 0, -299, -613], "mean_distance_from_H_to_its_2_nearest_Si_Å": [1.629, 1.613, 1.603, 1.594, 1.587]}, "(+2/0)_above_the_valence_band_eV": [1.297, 1.337, 1.385, 1.443, 1.507]}, "uniaxial_stress_along_[1 0 0]_unless_another_is_named": {"strain_%": [-1.0, 0.0, 1.0], "stress_GPa": [-3.38, 0.0, 3.43], "volume_change_per_unit_strain": 0.46, "band_gap_eV": [5.732, 5.784, 5.831], "charge_+2": {"change_in_formation_energy_meV": [50, 0, -47], "the_same_at_the_conduction_band_meV": [-54, 0, 48], "mean_distance_from_H_to_its_1_nearest_N_Å": [1.062, 1.061, 1.061]}, "charge_0": {"change_in_formation_energy_meV": [20, 0, -15], "mean_distance_from_H_to_its_1_nearest_H_Å": [0.735, 0.735, 0.735]}, "charge_-2": {"direction": ["[1 0 0]", null, "[0 1 0]"], "change_in_formation_energy_meV": [38, 0, -112], "mean_distance_from_H_to_its_2_nearest_Si_Å": [1.607, 1.603, 1.601]}, "(+2/0)_above_the_valence_band_eV": [1.37, 1.385, 1.401]}}, "run_times": ["HSE06 relaxation and search for lower states of the perfect supercell, in the DFT code (168 atoms): 25 s on one H200.", "HSE06 relaxation and search for lower states, in the DFT code, 3 runs (170 atoms): 29 to 30 s each on one H200.", "HSE06 relaxations and searches for lower states under strain of the perfect supercell, in the DFT code, 4 runs (168 atoms): 36 to 72 s each on one H200.", "HSE06 relaxations and searches for lower states under strain, in the DFT code, 2 runs (170 atoms): 142 to 144 s each on one H200.", "HSE06 relaxations and searches for lower states under strain, in the DFT code (170 atoms): 141 s on one H100.", "DD-r²SCAN relaxation and search for lower states of the perfect supercell, in the DFT code (168 atoms): 33 s on one H100.", "DD-r²SCAN relaxation and search for lower states, in the DFT code, 3 runs (170 atoms): 31 to 40 s each on one H200.", "r²SCAN relaxation and search for lower states of the perfect supercell, in the DFT code (168 atoms): 95 s on 8 vCPUs (AMD EPYC).", "r²SCAN relaxation and search for lower states, in the DFT code, 3 runs (170 atoms): 75 to 81 s each on 8 vCPUs (AMD EPYC)."]}